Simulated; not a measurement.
{"series": "The wires of Co (fcc) along [111]", "what_changes": "the diameter, and with it the cross-section's shape and any surplus element", "about": "These values are gathered from the members' own records, and the series may have further members that aren't given here. A pair of members is compared in the methods that have both. The methods disagree on it if two put it in opposite orders, each by more than any stated margin, and it's otherwise too close to tell if one is within that margin. Signs are counted likewise. A percentage is null where the mean size is within the margin. Agreement between methods doesn't show that they're right.", "quantities": [{"quantity": "the ballistic conductance per area along [111], in 1/(fΩ m²)", "methods_and_checks": ["Plane-wave DFT in VASP, for perfect, free-standing cuts through the crystal, relaxed in PBEsol in their shortest repeat, and scaled to each other method's lattice. Sizes are nominal. The ballistic conductance counts the open channels at 300 K, and isn't a resistivity. It hasn't been checked against measurements."], "members": [{"member": "0.47 nm, of Co10", "note": "An atom moved by 0.6 Å from the ideal cut, so this has partly rebuilt itself, and may no longer have the named faces or the crystal's packing. A start with moments didn't settle or gave no result, so a lower magnetic state may be missed. In PBEsol a start from larger moments didn't settle or gave no result. In r²SCAN the density hadn't fully settled after three restarts, which can move the work function by tenths of an eV.", "PBEsol": 1.19, "r²SCAN": 1.07, "RPBE": 1.15}, {"member": "0.56 nm, of Co14", "note": "A start with moments didn't settle or gave no result, so a lower magnetic state may be missed. In PBEsol and RPBE the conductance changes by over half within 0.1 eV of the chemical potential, so a small error in the levels would move it much.", "PBEsol": 0.616, "r²SCAN": 0.687, "RPBE": 0.676}, {"member": "0.83 nm, of Co31", "note": "A start with moments didn't settle or gave no result, so a lower magnetic state may be missed.", "PBEsol": 0.658, "r²SCAN": 0.524, "RPBE": 0.559}], "agreement": {"margin": 0.05, "all methods": {"on_each_member's_sign": {"agree": 3, "disagree": 0}, "on_each_pair's_order": {"agree": 2, "disagree": 0, "too_close_to_tell": 1}}, "r²SCAN against PBEsol": {"on_each_member's_sign": {"agree": 3, "disagree": 0}, "on_each_pair's_order": {"agree": 2, "disagree": 0, "too_close_to_tell": 1}, "mean_difference": -0.061, "mean_absolute_difference_as_percent_of_the_mean_size": 13.2, "mean_absolute_difference_in_changes_between_members_as_percent_of_their_mean_size": 35.7}, "RPBE against PBEsol": {"on_each_member's_sign": {"agree": 3, "disagree": 0}, "on_each_pair's_order": {"agree": 2, "disagree": 0, "too_close_to_tell": 1}, "mean_difference": -0.0263, "mean_absolute_difference_as_percent_of_the_mean_size": 8.1, "mean_absolute_difference_in_changes_between_members_as_percent_of_their_mean_size": 27.7}}}, {"quantity": "the excess energy over the bulk and any surplus element, for the nominal surface, in J/m²", "methods_and_checks": ["Plane-wave DFT in VASP, for perfect, free-standing cuts through the crystal, relaxed in PBEsol in their shortest repeat, and scaled to each other method's lattice. Sizes are nominal. The ballistic conductance counts the open channels at 300 K, and isn't a resistivity. It hasn't been checked against measurements."], "members": [{"member": "0.47 nm, of Co10", "note": "An atom moved by 0.6 Å from the ideal cut, so this has partly rebuilt itself, and may no longer have the named faces or the crystal's packing. A start with moments didn't settle or gave no result, so a lower magnetic state may be missed. In PBEsol a start from larger moments didn't settle or gave no result. In r²SCAN the density hadn't fully settled after three restarts, which can move the work function by tenths of an eV.", "PBEsol": 3.02, "r²SCAN": 2.76, "RPBE": 2.24}, {"member": "0.56 nm, of Co14", "note": "A start with moments didn't settle or gave no result, so a lower magnetic state may be missed. In PBEsol and RPBE the conductance changes by over half within 0.1 eV of the chemical potential, so a small error in the levels would move it much.", "PBEsol": 3.14, "r²SCAN": 2.9, "RPBE": 2.35}, {"member": "0.83 nm, of Co31", "note": "A start with moments didn't settle or gave no result, so a lower magnetic state may be missed.", "PBEsol": 3.12, "r²SCAN": 2.87, "RPBE": 2.33}], "agreement": {"margin": 0.03, "all methods": {"on_each_member's_sign": {"agree": 3, "disagree": 0}, "on_each_pair's_order": {"agree": 2, "disagree": 0, "too_close_to_tell": 1}}, "r²SCAN against PBEsol": {"on_each_member's_sign": {"agree": 3, "disagree": 0}, "on_each_pair's_order": {"agree": 2, "disagree": 0, "too_close_to_tell": 1}, "mean_difference": -0.25, "mean_absolute_difference_as_percent_of_the_mean_size": 8.1, "mean_absolute_difference_in_changes_between_members_as_percent_of_their_mean_size": 16.7}, "RPBE against PBEsol": {"on_each_member's_sign": {"agree": 3, "disagree": 0}, "on_each_pair's_order": {"agree": 2, "disagree": 0, "too_close_to_tell": 1}, "mean_difference": -0.787, "mean_absolute_difference_as_percent_of_the_mean_size": 25.4, "mean_absolute_difference_in_changes_between_members_as_percent_of_their_mean_size": 8.3}}}]}